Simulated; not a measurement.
{"series": "Adsorption of the compounds MMe3 on hydroxylated monoclinic HfO₂(-111), with 2.3 terminal OH and 2.3 bridging OH per nm²", "what_changes": "the central atom M", "about": "These values are gathered from the members' own records, and the series may have further members that aren't given here. A pair of members is compared in the methods that have both. The methods disagree on it if two put it in opposite orders, each by more than any stated margin, and it's otherwise too close to tell if one is within that margin. Signs are counted likewise. A percentage is null where the mean size is within the margin. Agreement between methods doesn't show that they're right.", "quantities": [{"quantity": "adsorption energy, in eV", "methods_and_checks": ["Plane-wave PAW DFT, with one adsorbate in a periodic slab's cell. A learned potential proposed the poses, r²SCAN+rVV10 relaxed the best, and the other functionals took its lowest structure, which they relaxed again on metals and left as it was elsewhere, so another form may be lower in them. Each value is for the lowest structure found in which the adsorbate stays whole, counted from the clean slab and the free adsorbate, and is negative for binding. A member that reacted in every start, or in effect in its lowest structure, is missing. Reactions weren't searched for and no barrier was calculated, so a member with no remark on a lower product may be only metastable too. Members can also differ in their cell, as each one's coverage shows, and unlike surfaces in their slab's thickness and in how fully they're ended."], "members": [{"member": "BMe3", "note": "0.8 per nm²; B bonded to the surface's O at 1.64 Å; its class is unchecked against measurements", "r²SCAN+rVV10": -0.94, "rev-vdW-DF2": -0.76, "RPBE-D3": -0.76, "HSE06-D3": -1.04, "ωB97M-V": -1.0}, {"member": "AlMe3", "note": "0.8 per nm²; C bonded to the surface's Hf at 2.42 Å; counted from the monomer, though its vapour can be largely dimers; its class is unchecked against measurements", "r²SCAN+rVV10": -2.17, "rev-vdW-DF2": -1.65, "RPBE-D3": -1.48, "HSE06-D3": -2.23, "ωB97M-V": -2.16}, {"member": "GaMe3", "note": "0.8 per nm²; Ga bonded to the surface's O at 2.07 Å; its class is unchecked against measurements", "r²SCAN+rVV10": -1.34, "rev-vdW-DF2": -0.99, "RPBE-D3": -0.95, "HSE06-D3": -1.36, "ωB97M-V": -1.35}, {"member": "InMe3", "note": "0.8 per nm²; C bonded to the surface's Hf at 2.41 Å; its class is unchecked against measurements", "r²SCAN+rVV10": -1.47, "rev-vdW-DF2": -0.96, "RPBE-D3": -0.81, "HSE06-D3": -1.41, "ωB97M-V": -1.43}], "agreement": {"margin": 0.05, "all methods": {"on_each_member's_sign": {"agree": 4, "disagree": 0}, "on_each_pair's_order": {"agree": 4, "disagree": 1, "too_close_to_tell": 1}}, "rev-vdW-DF2 against r²SCAN+rVV10": {"on_each_member's_sign": {"agree": 4, "disagree": 0}, "on_each_pair's_order": {"agree": 5, "disagree": 0, "too_close_to_tell": 1}, "mean_difference": 0.39, "mean_absolute_difference_as_percent_of_the_mean_size": 26.4, "mean_absolute_difference_in_changes_between_members_as_percent_of_their_mean_size": 30.9}, "RPBE-D3 against r²SCAN+rVV10": {"on_each_member's_sign": {"agree": 4, "disagree": 0}, "on_each_pair's_order": {"agree": 4, "disagree": 1, "too_close_to_tell": 1}, "mean_difference": 0.48, "mean_absolute_difference_as_percent_of_the_mean_size": 32.4, "mean_absolute_difference_in_changes_between_members_as_percent_of_their_mean_size": 47.1}, "HSE06-D3 against r²SCAN+rVV10": {"on_each_member's_sign": {"agree": 4, "disagree": 0}, "on_each_pair's_order": {"agree": 5, "disagree": 0, "too_close_to_tell": 1}, "mean_difference": -0.03, "mean_absolute_difference_as_percent_of_the_mean_size": 4.1, "mean_absolute_difference_in_changes_between_members_as_percent_of_their_mean_size": 13.6}, "ωB97M-V against r²SCAN+rVV10": {"on_each_member's_sign": {"agree": 4, "disagree": 0}, "on_each_pair's_order": {"agree": 6, "disagree": 0}, "mean_difference": -0.005, "mean_absolute_difference_as_percent_of_the_mean_size": 2.0, "mean_absolute_difference_in_changes_between_members_as_percent_of_their_mean_size": 8.4}}}]}